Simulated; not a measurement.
{"formula": "Sr2Zn(SeO3)3", "space_group": "P-1", "property": "effective masses", "method": {"name": "r²SCAN without spin–orbit coupling or phonons, as the bare bands' conductivity masses, averaged over each edge's carriers at 300 K", "program": "The DFT code and BoltzTraP2 26.3.1"}, "notes": ["A carrier's mass is the harmonic mean over directions.", "The distance to the next band is the least at one k-point, among the states within 0.1 eV of the edge.", "Coordinates of k are in the reciprocal axes of the conventional cell.", "The remaining notes are on the crystal's structure and ground state.", "The gap in r²SCAN is typically 20 to 30% too narrow, by our tests."], "caution": "Some of these results are doubtful; see the notes after them.", "values": {"electron_mass_mₑ": 4.3, "electron_masses_by_direction_mₑ": {"at 3° from a": 2.6, "at 6° from the normal to the ac plane": 4.3, "at 19° from c": 11}, "electron_density_of_states_mass_mₑ": 5.2, "effective_density_of_conduction_states_at_300_K_per_cm3": 3e+20, "conduction_bottom_at": "near k = (−0.5, 0.41, 0.03)", "distance_to_the_next_conduction_band_eV": 0.11, "hole_mass_mₑ": 6.9, "hole_masses_by_direction_mₑ": {"along [01−1]": 3.1, "at 9° from [011]": 15, "at 5° from the normal to the bc plane": 21}, "hole_density_of_states_mass_mₑ": 7.1, "effective_density_of_valence_states_at_300_K_per_cm3": 4.8e+20, "valence_top_at": "zone-boundary point k = (0, 0.5, −0.5)", "distance_to_the_next_valence_band_eV": 0.13}, "structure": {"cell": {"a": 7.362, "b": 7.619, "c": 8.743, "alpha": 103.23, "beta": 105.37, "gamma": 95.38}, "sites": [["Sr", "2i", 0.1243, 0.4828, 0.306], ["Sr", "2i", 0.2541, 0.9128, 0.11], ["Zn", "2i", 0.4107, 0.6599, 0.7464], ["Se", "2i", 0.1366, 0.9155, 0.7042], ["Se", "2i", 0.2635, 0.3626, 0.912], ["Se", "2i", 0.4038, 0.2108, 0.5443], ["O", "2i", 0.0093, 0.1245, 0.1811], ["O", "2i", 0.0244, 0.2984, 0.8547], ["O", "2i", 0.1321, 0.6973, 0.5955], ["O", "2i", 0.2734, 0.5902, 0.9135], ["O", "2i", 0.3236, 0.3597, 0.1136], ["O", "2i", 0.3327, 0.4205, 0.5698], ["O", "2i", 0.3538, 0.9448, 0.8482], ["O", "2i", 0.3731, 0.748, 0.3275], ["O", "2i", 0.4365, 0.1824, 0.356]], "relaxed_in": "r²SCAN", "starting_structure": "a guess, made by putting other elements into another crystal's structure, and relaxing or resizing it with learned potentials"}, "ground_state": {"method": "r²SCAN", "program": "dft", "energy_above_hull_meV_per_atom": 0, "magnetic_order": "none"}, "notes_on_the_results": {"on_the_method": {"known_error": "We have no test on bands as narrow as its electrons' and holes', whose masses depend strongly on the functional, and whose real carriers often hop as small polarons."}}, "run_times": {"this_property": ["r²SCAN single point with band energies, 6 runs (30 atoms, 3×3×3 k-mesh): from 10 s (bands at 1 k-point) to 56 s (bands at 320 k-points) on 16 vCPUs (AMD EPYC), summing to 3.6 min.", "BoltzTraP2, band interpolation and Boltzmann transport (30 atoms, 7 bands, 425 irreducible k-points): 5 s on 4 vCPUs (AMD EPYC).", "Together these used 58 vCPU-minutes."]}}